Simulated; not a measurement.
{"formula": "CaMn8S16", "space_group": "P-3m1", "property": "band gap", "method": {"name": "HSE06, without phonons or spin–orbit coupling", "program": "dft", "known_error": "In our tests HSE06 and r²SCAN disagreed on which magnets are half-metals, as on Co₂MnSi and Co₂FeSi, and we have no test of one spin's gap against measurement."}, "notes": ["HSE06 exaggerates a metal's splitting of the spins, and can make a half-metal of one that really has no such gap, or no moments.", "The calculation keeps the crystal's symmetry, so it could miss a gap that needs orbitals or charges to order, or atoms to pair.", "The remaining notes are on the crystal's structure and ground state.", "Without a U, r²SCAN+rVV10 can turn an insulating sulfide or selenide with moments into a metal, as r²SCAN did GaV₄S₈ in our tests, though most such metals had no gap in HSE06 either.", "r²SCAN+rVV10 can give a metal moments that are too large, or that the real one lacks, and can choose the wrong order."], "caution": "The crystal's structure or ground state is in some doubt; see the notes after the results.", "structure": {"cell": {"a": 6.796, "c": 12.05}, "sites": [["Ca", "1a", 0, 0, 0], ["Mn", "2c", 0, 0, 0.2785], ["Mn", "6i", 0.4977, 0.5023, 0.2754], ["S", "2d", "1/3", "2/3", 0.1643], ["S", "2d", "1/3", "2/3", 0.6183], ["S", "6i", 0.1669, 0.8331, 0.3846], ["S", "6i", 0.167, 0.833, 0.8353]], "relaxed_in": "r²SCAN+rVV10", "starting_structure": "a guess, made by putting other elements into another crystal's structure, and relaxing or resizing it with learned potentials"}, "values": {"band_gap_eV": 0.0, "gap_of_one_spin_eV": 2.06}, "ground_state": {"method": "r²SCAN+rVV10", "program": "dft", "energy_above_hull_meV_per_atom": 34, "band_gap_eV": 0.0, "magnetic_order": "ferromagnetic", "kind_of_order_is_decided_in_this_method": false}, "notes_on_the_results": {"notes": ["It is a half-metal in HSE06: the minority spin has a gap of 2.06 eV, with the Fermi level about 1.0 eV above the gap's lower edge.", "In r²SCAN+rVV10 it is a half-metal too.", "The remaining notes are on the crystal's structure and ground state.", "The magnetic order is undecided, since the lowest states are too close to rank with confidence."]}, "run_times": {"this_property": ["HSE06 single point with band energies, 2 runs (25 atoms, 36 k-points, bands at 8 k-points, spin-polarised): 9.9 to 10 min each on 32 vCPUs (AMD EPYC).", "PBEsol+U single point, 6 runs (25 atoms, 9 k-points, spin-polarised): 11 to 33 s each on 4 vCPUs (AMD EPYC), summing to 2.6 min.", "PBEsol+U search for the lowest filling of the orbitals (25 atoms, 9 k-points, spin-polarised, light settings): 7.3 min on 4 vCPUs (AMD EPYC).", "Together these used 11 vCPU-hours."]}}